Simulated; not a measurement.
{"series": "O replaced by 2 X (0.8 per nm², or 1/5 for each (1×1) cell of the unreconstructed face), on bare α-Al₂O₃(1-102)", "what_changes": "the halogen X", "about": "These values are gathered from the members' own records, and the series may have further members that aren't given here. A pair of members is compared in the methods that have both. The methods disagree on it if two put it in opposite orders, each by more than any stated margin, and it's otherwise too close to tell if one is within that margin. Signs are counted likewise. A percentage is null where the mean size is within the margin. Agreement between methods doesn't show that they're right.", "quantities": [{"quantity": "the mean energy of O(surface) + 2 HX(g) → 2 X(surface) + H₂O(g), in eV", "methods_and_checks": ["r²SCAN+rVV10, on the lowest structures that a search on learned potentials and DFT's relaxations found. A mean or a change counts from the starting surface. RPBE, rev-vdW-DF2 and HSE06 are single points on the r²SCAN+rVV10 structures and lattice, and of those only rev-vdW-DF2 has dispersion. The cell keeps the untreated lattice, so a modified layer can be strained. Energies have no zero-point, thermal or spin–orbit terms, and none is a barrier. These values haven't been checked against measurements."], "members": [{"member": "F", "note": "The added atoms lie on the surface, and break none of its back bonds.", "r²SCAN+rVV10": -2.19, "RPBE": -1.8, "rev-vdW-DF2": -1.98, "HSE06": -1.95}, {"member": "Cl", "note": "The added atoms lie on the surface, and break none of its back bonds.", "r²SCAN+rVV10": -1.14, "RPBE": -0.74, "rev-vdW-DF2": -1.03, "HSE06": -0.9}, {"member": "Br", "note": "The added atoms lie on the surface, and break none of its back bonds.", "r²SCAN+rVV10": -1.14, "RPBE": -0.65, "rev-vdW-DF2": -1.0, "HSE06": -0.87}], "agreement": {"margin": 0.03, "all methods": {"on_each_member's_sign": {"agree": 3, "disagree": 0}, "on_each_pair's_order": {"agree": 2, "disagree": 0, "too_close_to_tell": 1}}, "RPBE against r²SCAN+rVV10": {"on_each_member's_sign": {"agree": 3, "disagree": 0}, "on_each_pair's_order": {"agree": 2, "disagree": 0, "too_close_to_tell": 1}, "mean_difference": 0.427, "mean_absolute_difference_as_percent_of_the_mean_size": 28.6, "mean_absolute_difference_in_changes_between_members_as_percent_of_their_mean_size": 9.5}, "rev-vdW-DF2 against r²SCAN+rVV10": {"on_each_member's_sign": {"agree": 3, "disagree": 0}, "on_each_pair's_order": {"agree": 2, "disagree": 0, "too_close_to_tell": 1}, "mean_difference": 0.153, "mean_absolute_difference_as_percent_of_the_mean_size": 10.3, "mean_absolute_difference_in_changes_between_members_as_percent_of_their_mean_size": 9.5}, "HSE06 against r²SCAN+rVV10": {"on_each_member's_sign": {"agree": 3, "disagree": 0}, "on_each_pair's_order": {"agree": 2, "disagree": 0, "too_close_to_tell": 1}, "mean_difference": 0.25, "mean_absolute_difference_as_percent_of_the_mean_size": 16.8, "mean_absolute_difference_in_changes_between_members_as_percent_of_their_mean_size": 2.9}}}, {"quantity": "the rise of the vacuum level over the slab's inside, in eV", "methods_and_checks": ["r²SCAN+rVV10, on the lowest structures that a search on learned potentials and DFT's relaxations found. A mean or a change counts from the starting surface. RPBE, rev-vdW-DF2 and HSE06 are single points on the r²SCAN+rVV10 structures and lattice, and of those only rev-vdW-DF2 has dispersion. The cell keeps the untreated lattice, so a modified layer can be strained. Energies have no zero-point, thermal or spin–orbit terms, and none is a barrier. These values haven't been checked against measurements."], "members": [{"member": "F", "r²SCAN+rVV10": 0.55, "RPBE": 0.54, "rev-vdW-DF2": 0.53, "HSE06": 0.57}, {"member": "Cl", "r²SCAN+rVV10": 0.84, "RPBE": 0.84, "rev-vdW-DF2": 0.8, "HSE06": 0.87}, {"member": "Br", "r²SCAN+rVV10": 0.9, "RPBE": 0.88, "rev-vdW-DF2": 0.84, "HSE06": 0.92}], "agreement": {"margin": 0.03, "all methods": {"on_each_member's_sign": {"agree": 3, "disagree": 0}, "on_each_pair's_order": {"agree": 3, "disagree": 0}}, "RPBE against r²SCAN+rVV10": {"on_each_member's_sign": {"agree": 3, "disagree": 0}, "on_each_pair's_order": {"agree": 3, "disagree": 0}, "mean_difference": -0.01, "mean_absolute_difference_as_percent_of_the_mean_size": 1.3, "mean_absolute_difference_in_changes_between_members_as_percent_of_their_mean_size": 5.7}, "rev-vdW-DF2 against r²SCAN+rVV10": {"on_each_member's_sign": {"agree": 3, "disagree": 0}, "on_each_pair's_order": {"agree": 3, "disagree": 0}, "mean_difference": -0.04, "mean_absolute_difference_as_percent_of_the_mean_size": 5.2, "mean_absolute_difference_in_changes_between_members_as_percent_of_their_mean_size": 11.4}, "HSE06 against r²SCAN+rVV10": {"on_each_member's_sign": {"agree": 3, "disagree": 0}, "on_each_pair's_order": {"agree": 3, "disagree": 0}, "mean_difference": 0.0233, "mean_absolute_difference_as_percent_of_the_mean_size": 3.1, "mean_absolute_difference_in_changes_between_members_as_percent_of_their_mean_size": 2.9}}}]}